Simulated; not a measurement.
{"reaction": "WBr5 + SiH2 → W(SiH2Br)Br4", "what": "Insertion in the gas: SiH2 inserts into the W–Br bond.", "about": "One reaction of two uncharged molecules in the gas. The first is a precursor for atomic layer or chemical vapour deposition, a fragment of one or the product of its earlier exchanges, and the other a co-reactant, etchant, by-product or radical that it may meet. Such reactions run where doses overlap, and are only analogues of those on a surface. The reaction was listed by rule, so the same pair may react faster in another way, and its molecules may never have been made. Each is taken as a monomer, though some, such as BH3 and many of Al's, dimerise. Formulas show which atoms are joined, and no multiple bonds.", "method": {"program": "PySCF 2.15.1, in Gaussian basis sets with density fitting. Elements beyond Kr have scalar-relativistic core potentials, and lighter ones no relativity.", "search": "The learned potential OrbMol-v2 searched each molecule's shapes, conformers and spins. It sought the path from random guesses with the bonds half made, and by drawing the free molecules together, and followed each saddle down on both sides. Isomers of one complex are taken to interconvert freely.", "structures": "The lowest few forms of each molecule and the lowest path's saddles were relaxed in ωB97X-D3(BJ), in def2-TZVP with def2-SVP on C and H. So were that path's intermediates, and the reactants' complex and the deepest one where the potential binds them by over 34 kJ/mol, in one whole spin. That functional also gave the harmonic vibrations (by finite differences), the dipoles, the Mayer bond orders and the Hirshfeld charges, whose free atoms are spherical, spin-restricted Hartree–Fock ones.", "energies": "Single points on those structures in def2-TZVPD, with no counterpoise correction. ωB97M-V is the main method, and each molecule has the spin that is lowest in it. Open shells are unrestricted, and so is a singlet saddle, pair's complex or molecule with a partly filled d shell, where ωB97X-D3(BJ) finds that lower. Those states were tested for stability only in that functional, from which the others start. The d⁰ molecules of Cr, Ru and Os were tested too, unless a doubt says otherwise, but are taken as open shells only where all four functionals prefer that by 8 kJ/mol or more, since exact exchange favours it. Other singlet molecules are restricted and untested. r²SCAN has no exact exchange, and usually puts barriers too low. Spin–orbit coupling is left out, but for the levels of free O, OH and halogen atoms, which are from separate first-order PBE0 runs in our DFT code.", "thermal_terms": "Ideal gases at 1 bar, of rigid rotors with unscaled harmonic vibrations, each in one conformer. The entropy of modes under about 100 cm⁻¹ is damped by Grimme's formula. All the methods share these terms.", "rates": "Transition-state theory from the free reactants over each saddle, with Eckart's tunnelling. That is in series with their meeting, as hard spheres 5 Å across, and with the products' parting, by detailed balance with such a meeting (or for a single product, with its falling apart at kT/h). They're forward rates, in the limit of high pressure, with any complex in a steady state. An error of 10 kJ/mol changes one eightfold at 300 °C. The shared entropies' error can be tenfold too, and isn't in the spread."}, "known_errors": ["Against measurements on small molecules, ωB97M-V missed three of our five marks. Its reaction enthalpies are off by 7 kJ/mol on average (8%) in 27 cases with no transition metal, which passed, and by 20 (24%) in 14 with one, which missed. Its 16 rates of abstraction are off threefold on average, which passed. Its 12 other rates are off twentyfold, and their changes between like cases by 106%, which missed. The worst are its only two of transition metals: Ti(NMe2)4 with NH3 is ten million times too slow, for no known reason, and Fe(CO)4 with H2, which changes spin, 20,000 times too fast. Its 20 activation energies are off by 7 kJ/mol (42%), which missed. In that order CCSD(T), which lacks that Ti case, is off by 6%, 16%, elevenfold, eightfold and 21%. Four more cases have no calculated rate. Nearly all the rates are of silanes and germanes, and none is of Mo, W, Ru, Rh or Ir, nor of an exchange between centres, a silylation, an addition to an oxo or a transfer of O.", "In 47 random cases with a rate, most of them small, a separate search from other random starts gave one over ten times higher in 1 (2%), by 300,000 times, and over ten times lower in 2.", "DFT refines only the potential's lowest saddle for a stage, unless that fails. "], "molecules": {"WBr5": {"spin": "doublet", "reacting_bonds": ["W–Br 2.39 Å, order 1.20"], "charges_e": ["W +0.39"], "dipole_D": 1.19, "symmetry_number": 2}, "SiH2": {"spin": "singlet", "dipole_D": 0.27, "symmetry_number": 2}, "W(SiH2Br)Br4": {"spin": "doublet", "reacting_bonds": ["W–Si 2.50 Å, order 0.84", "Si–Br 2.25 Å, order 0.97"], "charges_e": ["W +0.26", "Si +0.21"], "dipole_D": 2.25, "symmetry_number": 1}}, "the_parted_bond_in_the_product": "W–Br 2.80 Å, order 0.38", "reaction_enthalpy_at_298_K_kJ_mol": {"ωB97M-V": -262.2, "PW6B95-D3(BJ)": -269.3, "PBE0-D3(BJ)": -275.5, "r²SCAN-D4": -265.1, "range": "13.3 kJ/mol, 5% of their mean size", "signs": "agree"}, "of_which_zero_point_kJ_mol": 17.7, "reaction_entropy_at_298_K_J_mol_K": -167.3, "ωB97M-V_reaction_free_energy_at_1_bar_kJ_mol": {"100 °C": -199.4, "200 °C": -182.3, "300 °C": -165.2, "400 °C": -148.2}, "paths": [{"whole_spin": "doublet", "tries": 64, "path": "The lowest found. A lower one may exist.", "stages": [{"no_barrier": "On the potential the free reactants can fall together into the product with no barrier. ωB97X-D3(BJ) single points at 20 places on that approach, from +2 to -323 kJ/mol over those molecules in their lowest spins, show none over 4 kJ/mol, though one between two of them wouldn't show, and that functional and basis tend to bind more than ωB97M-V does."}], "lowest_complexes_found": [{"what": "the reactants' complex", "enthalpy_over_the_free_reactants_at_298_K_kJ_mol": {"ωB97M-V": -127.3, "PW6B95-D3(BJ)": -142.3, "PBE0-D3(BJ)": -143.8, "r²SCAN-D4": -137.1, "range": "16.5 kJ/mol, 12% of their mean size", "signs": "agree"}, "entropy_at_298_K_J_mol_K": -159.6, "parting": ["W–Br 2.59 Å, order 0.60"], "forming": ["W–Si 3.12 Å, order 0.26", "Si–Br 2.40 Å, order 0.77"], "other_bonds_between_the_two": ["W–H 1.86 Å, order 0.43"], "charge_on_the_first_reactants_atoms_e": 0.04, "spin_on_them": 1.01}]}], "rates": {"no_saddle": "The methods enter only by the reaction's free energy, so their agreement says nothing of the rate's error.", "°C": [100, 200, 300, 400], "log10_rate_constant_cm3_per_molecule_and_s": {"hard spheres": [-9.4, -9.3, -9.3, -9.3]}, "ωB97M-V_log10_chance_per_collision": [0.0, 0.0, 0.0, 0.0], "ωB97M-V_limited_at_300_°C_by": "the reactants' meeting, so this is only a ceiling, and the need to line up can make the real rate far lower"}, "doubts": ["A single product has to lose its energy in collisions, so at a reactor's low pressure the rate can be far lower, or the product may fall apart in another way.", "An open 5d shell has strong spin–orbit coupling, which is left out, and can move these energies by tens of kJ/mol."], "notes_on_the_results": {"doubts": ["In the product the parted bond is only 0.41 Å longer than it was, so some of it remains, as a bridge or as in a σ complex."]}, "run_times": ["search over shapes, conformers and spins, with the learned potential OrbMol-v2, 3 runs (3 to 9 atoms): 13 to 39 s each on 4 vCPUs (AMD EPYC, Intel Xeon).", "ωB97X-D3(BJ) relaxations and vibrations, and single points in four functionals, in PySCF, 2 runs (6 to 9 atoms): 5,020 to 6,955 s each on 16 vCPUs (AMD EPYC, Intel Xeon).", "ωB97X-D3(BJ) relaxations and vibrations, and single points in four functionals, in PySCF (3 atoms): 13 s on 4 vCPUs (AMD EPYC).", "search for a reaction's path, with the learned potential OrbMol-v2 (9 atoms): 194 s on 16 vCPUs (AMD EPYC).", "ωB97X-D3(BJ) single points along a path, in PySCF (9 atoms): 4,392 s on 16 vCPUs (Intel Xeon).", "ωB97X-D3(BJ) relaxation of a complex, its vibrations, and single points in four functionals, in PySCF (9 atoms): 2,537 s on 16 vCPUs (AMD EPYC)."]}